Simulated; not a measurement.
{"property": "how strain changes a point defect's energies", "host": "zircon-type HfSiO4", "formula": "HfSiO4", "defect": "Si on a site of Hf paired with Ti on a site of Hf", "symbol": "Si_Hf–Ti_Hf", "method": "Plane-wave PAW DFT, in a supercell of 180 sites with one k-point away from Γ, Gaussian smearing of 0.01 eV and no symmetry, at 0 K and without vibrations, dispersion or spin–orbit coupling. Each charge starts from its own lowest site, structure and spin, which a search of many sites, rebonded shapes and random moves had found in r²SCAN and HSE06, without strain and with an older build. HSE06 relaxed the atoms to 0.005 eV/Å without strain, and to 0.01 at each strain of the series. DD-r²SCAN and r²SCAN each moved the atoms again, without strain. Each method has its own lattice and elastic constants, and its cutoff's middle is 510 eV in HSE06, 570 eV in DD-r²SCAN and 570 eV in r²SCAN. DD-r²SCAN is a dielectric-dependent global hybrid on r²SCAN, whose 26.9% of exact exchange is the inverse of r²SCAN's optical permittivity. Each relaxed cell was searched for lower electronic states, with an open shell's net spin held. A strained one starts from the unstrained structure and magnetic order, so another form may come lower under strain. Dipoles come from the stress less the perfect supercell's, averaged over the defect's own symmetry. Charged formation energies have Kumagai and Oba's correction, with r²SCAN's static permittivity and its slope in the strain. Their dipoles take the band edge's own slope, in place of the program's estimated offset.", "known_error": "Against measurements, and as a share of their mean size, HSE06 missed the volumes of 12 dopants in Si, Ge, GaAs and diamond by 20% on average, the pressure shifts of 16 levels in Si, Ge, GaAs and InP by 19%, and the traceless dipoles of 6 defects in Si and diamond by 26%, with every clear sign right. Most of those levels' shifts are largely the band's own. No other host was checked, and so no oxide or nitride.", "definitions": "Strain and stress are positive in tension. The conventional cell's a lies along x and its b in the plane of x and y, and tensors are listed as xx, yy, zz, yz, xz and xy. The elastic dipole is minus the formation energy's slope in the strain, with the atoms' chemical potentials fixed. The relaxation volume is that energy's slope in the pressure, where 1 Å³ is 6.24 meV/GPa. It's the crystal's change of volume at a fixed number of sites. An atom's listed neighbours are only its nearest, and may leave out bonds that are over about a tenth longer. A charged defect's values depend on where its electrons go, and have the Fermi level tied to the valence band's top unless they name the conduction band. Where a strain splits either edge, dipoles and slopes take its mean, while the series takes the highest valence state and the lowest conduction one. Under biaxial strain the crystal is a film on the named plane with a free face, and under uniaxial stress a bar along the named direction with free sides, both by linear elasticity. Slopes are for the printed orientation under each equivalent plane or direction. The series takes at each sign the one that lowers the energy most, as if the defect could turn. Each charge is oriented and turned by itself, so the difference of two charges' printed slopes needn't be a level's. The values hold only for the printed form and its copies under the host's symmetry. Any form on an unlike site or along an unlike bond wasn't strained, though it can lie close in energy and have slopes of the other sign.", "notes": ["By the search it can also take the charge -4, -3, -2 and +2, at which it wasn't strained.", "All the methods share a supercell and k-point that needn't have the host's symmetry. Where an unpaired electron has nearly equal orbitals to choose from, that can pick one or turn the dipole.", "In HSE06 a first series tipped the charge +1 into a form that is 0.10 eV lower even without strain, and all its values are for that form.", "At a volume change of -1.5% in HSE06, the charge 0 may have changed its form, as an atom moved 0.31 Å and its energy is 21 meV higher than the stresses account for.", "At a biaxial strain of -2% in HSE06, the charge 0 may have changed its form, as an atom moved 0.33 Å.", "At a biaxial strain of -1% in HSE06, the charge 0 may have changed its form, as an atom moved 0.32 Å."], "host_crystal": {"space_group": "I4_1/amd", "a_b_c_Å": {"HSE06": [6.591, 6.591, 5.958], "DD-r²SCAN": [6.552, 6.552, 5.937], "r²SCAN": [6.581, 6.581, 5.971]}, "volume_per_atom_Å3": {"HSE06": 10.78, "DD-r²SCAN": 10.62, "r²SCAN": 10.78}, "bulk_modulus_GPa": {"HSE06": 231, "DD-r²SCAN": 248, "r²SCAN": 235}, "elastic_constants_in_HSE06_GPa": {"C11": 438, "C12": 66, "C13": 155, "C33": 507, "C44": 116, "C66": 53}, "band_gap_eV": {"HSE06": 7.24, "DD-r²SCAN": 8.67, "r²SCAN": 5.99}, "gap_under_pressure_meV_per_GPa": {"HSE06": 24.6, "DD-r²SCAN": 24.3, "r²SCAN": 24.8}, "dipole_to_add_per_unit_charge_for_the_conduction_band_in_HSE06_eV": [5.8, 5.8, 5.3, 0.0, 0.0, 0.0]}, "states": [{"charge": 1, "net_spin_μB": 1, "structure_in_HSE06": {"point_group_within_0.04_Å": "1", "in_words": "One Ti has 7 O at 1.93 to 2.16 Å, and lies 0.19 Å from a site of Hf, which in the perfect crystal has 8 neighbours at a mean 2.19 Å. One Si has 6 O at 1.80 to 1.92 Å, and lies 0.42 Å from a site of Hf, which in the perfect crystal has 8 neighbours at a mean 2.19 Å. The host's other largest moves are O by 0.89 Å, O by 0.64 Å, Si by 0.48 Å and O by 0.41 Å. The largest moments, in μB, are 0.58 on O and 0.30 on O.", "nearest_atoms_Å": ["Si -1.74 -0.01 0.61", "Ti 1.74 0.01 -0.61", "O -0.38 -0.12 1.80", "O -2.76 -0.01 -0.88", "O -1.68 1.82 0.59", "O -1.73 -1.86 0.59", "O -3.44 0.00 1.41", "O -0.41 -0.01 -0.77", "O 3.65 0.01 -0.85", "O 2.23 0.01 1.28", "O 1.59 2.02 -0.10", "O 1.60 -2.00 -0.10", "O 1.65 1.19 -2.35", "O 1.65 -1.17 -2.35", "O -1.67 -1.23 3.15", "O -1.81 1.42 3.25", "Si 1.16 -0.02 2.50"]}, "Bader_charges_and_volumes_in_HSE06": "Ti +2.51 e and 7.0 Å³; Si +3.31 e and 2.9 Å³; the perfect host's Hf +2.85 e and 9.4 Å³; the perfect host's O -1.54 e and 13.1 Å³; the perfect host's Si +3.30 e and 2.8 Å³", "elastic_dipole_eV": {"HSE06": [-28.0, -25.1, -11.3, 2.5, -4.1, -1.1], "DD-r²SCAN": [-33.2, -26.8, -13.0, 2.5, -4.3, -1.1], "r²SCAN": [-30.7, -26.2, -10.9, 2.2, -3.5, -1.1]}, "relaxation_volume_Å3": {"HSE06": -16.1, "DD-r²SCAN": -16.9, "r²SCAN": -16.7}, "relaxation_volume_with_the_Fermi_level_at_the_conduction_band_Å3": {"HSE06": -12.1, "DD-r²SCAN": -13.0, "r²SCAN": -12.7}, "slopes_of_the_formation_energy": {"meV_per_%_of_biaxial_strain": {"(0 0 1)": {"HSE06": 461, "DD-r²SCAN": 520, "r²SCAN": 501}}, "meV_per_%_of_strain_under_uniaxial_stress": {"[1 0 0]": {"HSE06": 235, "DD-r²SCAN": 281, "r²SCAN": 262}, "[0 1 0]": {"HSE06": 204, "DD-r²SCAN": 213, "r²SCAN": 214}}}}, {"charge": 0, "net_spin_μB": 0, "structure_in_HSE06": {"point_group_within_0.1_Å": "1", "in_words": "One Ti has 1 O at 1.84 Å and 6 O at 2.06 to 2.17 Å, and lies 0.16 Å from a site of Hf, which in the perfect crystal has 8 neighbours at a mean 2.19 Å. One Si has 5 O at 1.71 to 1.90 Å, and lies 0.68 Å from a site of Hf, which in the perfect crystal has 8 neighbours at a mean 2.19 Å. The host's other largest moves are O by 0.45 Å, O by 0.32 Å, O by 0.32 Å and O by 0.31 Å.", "nearest_atoms_Å": ["Ti 1.65 -0.15 -1.12", "Si -1.65 0.15 1.12", "O 0.05 -0.07 1.07", "O -1.68 1.10 2.57", "O -3.40 -0.07 0.99", "O -1.63 1.71 0.22", "O -0.14 -0.15 -1.57", "O -1.68 -1.24 2.42", "O 3.69 -0.16 -1.38", "O 1.65 -2.15 -0.59", "O 1.65 1.85 -0.58", "O 1.79 1.05 -2.89", "O 1.78 -1.35 -2.90", "O 2.60 -0.16 0.83"]}, "Bader_charges_and_volumes_in_HSE06": "Ti +2.50 e and 7.0 Å³; Si +3.29 e and 3.2 Å³", "elastic_dipole_eV": {"HSE06": [-28.7, -21.0, -7.0, 5.9, -4.8, -0.1], "DD-r²SCAN": [-31.1, -24.7, -8.3, 5.8, -4.7, -0.1], "r²SCAN": [-28.6, -23.5, -7.1, 5.1, -4.0, -0.1]}, "relaxation_volume_Å3": {"HSE06": -14.5, "DD-r²SCAN": -15.1, "r²SCAN": -14.8}, "slopes_of_the_formation_energy": {"meV_per_%_of_biaxial_strain": {"(0 0 1)": {"HSE06": 455, "DD-r²SCAN": 507, "r²SCAN": 477}}, "meV_per_%_of_strain_under_uniaxial_stress": {"[1 0 0]": {"HSE06": 256, "DD-r²SCAN": 274, "r²SCAN": 253}, "[0 1 0]": {"HSE06": 176, "DD-r²SCAN": 207, "r²SCAN": 200}}}}, {"charge": -1, "net_spin_μB": 1, "structure_in_HSE06": {"point_group_within_0.04_Å": "m", "in_words": "One Ti has 7 O at 1.97 to 2.20 Å, and lies 0.26 Å from a site of Hf, which in the perfect crystal has 8 neighbours at a mean 2.19 Å. One Si has 5 O at 1.69 to 1.94 Å, and lies 0.66 Å from a site of Hf, which in the perfect crystal has 8 neighbours at a mean 2.19 Å. The host's other largest moves are O by 0.42 Å, O by 0.33 Å and O by 0.33 Å. The largest moments, in μB, are 0.89 on Ti.", "nearest_atoms_Å": ["Ti 0.00 1.55 0.56", "Si 0.00 -1.55 -0.56", "O 0.00 -0.24 -1.63", "O 0.00 -0.63 0.87", "O -1.77 -1.84 -0.64", "O 1.77 -1.84 -0.64", "O 0.00 -2.98 0.76", "O -0.01 3.51 0.77", "O 2.03 1.37 0.01", "O -2.04 1.37 0.01", "O -1.22 1.41 2.35", "O 1.22 1.41 2.35", "O 0.00 2.38 -1.48"]}, "Bader_charges_and_volumes_in_HSE06": "Ti +2.15 e and 8.0 Å³; Si +3.30 e and 3.2 Å³", "elastic_dipole_eV": {"HSE06": [-23.3, -11.2, 1.2, 9.0, 0.0, 0.0], "DD-r²SCAN": [-25.4, -13.7, 0.4, 9.0, 0.0, 0.0], "r²SCAN": [-23.7, -12.7, 0.6, 8.5, 0.0, 0.0]}, "relaxation_volume_Å3": {"HSE06": -9.2, "DD-r²SCAN": -9.7, "r²SCAN": -9.5}, "relaxation_volume_with_the_Fermi_level_at_the_conduction_band_Å3": {"HSE06": -13.1, "DD-r²SCAN": -13.6, "r²SCAN": -13.5}, "slopes_of_the_formation_energy": {"meV_per_%_of_biaxial_strain": {"(0 0 1)": {"HSE06": 352, "DD-r²SCAN": 393, "r²SCAN": 368}}, "meV_per_%_of_strain_under_uniaxial_stress": {"[1 0 0]": {"HSE06": 231, "DD-r²SCAN": 248, "r²SCAN": 232}, "[0 1 0]": {"HSE06": 104, "DD-r²SCAN": 125, "r²SCAN": 117}}}}], "levels": [{"transition": "(+1/0)", "above_the_valence_band_eV": {"HSE06": 0.82, "DD-r²SCAN": 1.53, "r²SCAN": 0.1}, "growth_of_its_distance_from_the_valence_band_meV_per_GPa": {"HSE06": 10, "DD-r²SCAN": 11, "r²SCAN": 12}, "growth_of_its_distance_from_the_conduction_band_meV_per_GPa": {"HSE06": 15, "DD-r²SCAN": 13, "r²SCAN": 13}}, {"transition": "(0/-1)", "above_the_valence_band_eV": {"HSE06": 3.62, "DD-r²SCAN": 4.18, "r²SCAN": 3.21}, "growth_of_its_distance_from_the_valence_band_meV_per_GPa": {"HSE06": 33, "DD-r²SCAN": 34, "r²SCAN": 33}, "growth_of_its_distance_from_the_conduction_band_meV_per_GPa": {"HSE06": -9, "DD-r²SCAN": -10, "r²SCAN": -8}}], "agreement_of_the_methods": "Each of the defect's volumes and slopes has 3 methods. Of the 18 that aren't close to zero, they agree on every sign, and their range is a median 9% of the largest size. They agree on the order of the charges' volumes.", "series_in_HSE06": {"hydrostatic_pressure": {"volume_change_%": [-1.5, 0.0, 1.5], "pressure_GPa": [3.61, 0.0, -3.33], "band_gap_eV": [7.323, 7.238, 7.152], "charge_+1": {"change_in_formation_energy_meV": [-371, 0, 315], "the_same_at_the_conduction_band_meV": [-286, 0, 229], "mean_distance_from_Ti_to_its_7_nearest_O_Å": [2.045, 2.056, 2.068], "mean_distance_from_Si_to_its_6_nearest_O_Å": [1.841, 1.848, 1.854]}, "charge_0": {"change_in_formation_energy_meV": [-357, 0, 286], "mean_distance_from_Ti_to_its_2_nearest_O_Å": [1.943, 1.952, 1.966], "mean_distance_from_Si_to_its_5_nearest_O_Å": [1.835, 1.782, 1.781]}, "charge_-1": {"change_in_formation_energy_meV": [-230, 0, 176], "mean_distance_from_Ti_to_its_7_nearest_O_Å": [2.121, 2.134, 2.147], "mean_distance_from_Si_to_its_4_nearest_O_Å": [1.751, 1.747, 1.746]}, "(+1/0)_above_the_valence_band_eV": [0.831, 0.817, 0.788], "(0/-1)_above_the_valence_band_eV": [3.751, 3.623, 3.514]}, "biaxial_strain_on_(0 0 1)": {"strain_%": [-2.0, -1.0, 0.0, 1.0, 2.0], "stress_GPa": [-9.11, -4.33, 0.0, 3.88, 7.31], "volume_change_per_unit_strain": 1.39, "band_gap_eV": [7.374, 7.32, 7.238, 7.15, 7.062], "rise_of_the_valence_top_beyond_its_mean_slope_meV": [-2, 1, 0, 5, 11], "charge_+1": {"change_in_formation_energy_meV": [-1139, -513, 0, 401, 699], "the_same_at_the_conduction_band_meV": [-1003, -431, 0, 313, 523], "mean_distance_from_Ti_to_its_7_nearest_O_Å": [2.04, 2.048, 2.056, 2.067, 2.081], "mean_distance_from_Si_to_its_6_nearest_O_Å": [1.834, 1.842, 1.848, 1.854, 1.861]}, "charge_0": {"change_in_formation_energy_meV": [-1218, -537, 0, 402, 689], "mean_distance_from_Ti_to_its_2_nearest_O_Å": [1.915, 1.935, 1.952, 1.974, 2.004], "mean_distance_from_Si_to_its_5_nearest_O_Å": [1.831, 1.836, 1.782, 1.78, 1.779]}, "charge_-1": {"change_in_formation_energy_meV": [-926, -402, 0, 308, 534], "mean_distance_from_Ti_to_its_7_nearest_O_Å": [2.116, 2.124, 2.134, 2.144, 2.155], "mean_distance_from_Si_to_its_4_nearest_O_Å": [1.779, 1.75, 1.747, 1.751, 1.758]}, "(+1/0)_above_the_valence_band_eV": [0.739, 0.793, 0.817, 0.817, 0.807], "(0/-1)_above_the_valence_band_eV": [3.914, 3.758, 3.623, 3.53, 3.469]}, "uniaxial_stress_along_[1 0 0]_unless_another_is_named": {"strain_%": [-1.0, 0.0, 1.0], "stress_GPa": [-4.05, 0.0, 3.74], "volume_change_per_unit_strain": 0.66, "band_gap_eV": [7.277, 7.238, 7.197], "charge_+1": {"direction": ["[1 0 0]", null, "[0 1 0]"], "change_in_formation_energy_meV": [-264, 0, 185], "the_same_at_the_conduction_band_meV": [-225, 0, 144], "mean_distance_from_Ti_to_its_7_nearest_O_Å": [2.052, 2.056, 2.061], "mean_distance_from_Si_to_its_6_nearest_O_Å": [1.845, 1.848, 1.851]}, "charge_0": {"direction": ["[1 0 0]", null, "[0 1 0]"], "change_in_formation_energy_meV": [-270, 0, 142], "mean_distance_from_Ti_to_its_2_nearest_O_Å": [1.93, 1.952, 1.949], "mean_distance_from_Si_to_its_5_nearest_O_Å": [1.779, 1.782, 1.779]}, "charge_-1": {"direction": ["[1 0 0]", null, "[0 1 0]"], "change_in_formation_energy_meV": [-248, 0, 76], "mean_distance_from_Ti_to_its_7_nearest_O_Å": [2.129, 2.134, 2.139], "mean_distance_from_Si_to_its_4_nearest_O_Å": [1.738, 1.747, 1.742]}, "(+1/0)_above_the_valence_band_eV": [0.812, 0.817, 0.774], "(0/-1)_above_the_valence_band_eV": [3.645, 3.623, 3.557]}}, "run_times": ["HSE06 relaxation and search for lower states of the perfect supercell, in the DFT code (180 atoms): 38 s on one H200.", "HSE06 relaxation and search for lower states, in the DFT code, 4 runs (180 atoms): 47 to 61 s each on one H100.", "HSE06 relaxations and searches for lower states under strain of the perfect supercell, in the DFT code, 4 runs (180 atoms): 69 to 143 s each on one H200.", "HSE06 relaxations and searches for lower states under strain, in the DFT code, 4 runs (180 atoms): 312 to 404 s each on one H100.", "DD-r²SCAN relaxation and search for lower states of the perfect supercell, in the DFT code (180 atoms): 55 s on one H200.", "DD-r²SCAN relaxation and search for lower states, in the DFT code, 3 runs (180 atoms): 67 to 82 s each on one H100.", "r²SCAN relaxation and search for lower states of the perfect supercell, in the DFT code (180 atoms): 201 s on 16 vCPUs (AMD EPYC).", "r²SCAN relaxation and search for lower states, in the DFT code, 3 runs (180 atoms): 329 to 344 s each on 16 vCPUs (AMD EPYC 9755, Intel Xeon 6975P-C)."]}